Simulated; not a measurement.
{"series": "Slip in D0a Cu3Ge", "what_changes": "the fault or slip", "about": "These values are gathered from the members' own records, and the series may have further members that aren't given here. A pair of members is compared in the methods that have both. The methods disagree on it if two put it in opposite orders, each by more than any stated margin, and it's otherwise too close to tell if one is within that margin. Signs are counted likewise. A percentage is null where the mean size is within the margin. Agreement between methods doesn't show that they're right.", "quantities": [{"quantity": "the highest energy on the straight path, in mJ/m²", "methods_and_checks": ["r²SCAN relaxed a member in the DFT code, with plane waves and PAW, and any other functional is a single point on that structure, scaled to its own volume but for HSE06 and TASK. The energy of slip hasn't been checked against measurements."], "members": [{"member": "slip by [0 0 1] on (0 1 0)", "r2SCAN": 934.0, "PBEsol": 941.0, "RPBE": 736.0, "LDA": 977.0}, {"member": "slip by [0 1 0] on (0 0 1)", "note": "The free path has a cusp or a jump between two of its points, so its true top may lie between them.", "r2SCAN": 1246.0, "PBEsol": 1342.0, "RPBE": 1011.0, "LDA": 1388.0}, {"member": "slip by [0 1 0] on (2 0 1)", "r2SCAN": 1174.0, "PBEsol": 1302.0, "RPBE": 957.0, "LDA": 1345.0}, {"member": "slip by [1 0 0] on (0 1 0)", "r2SCAN": 649.0, "PBEsol": 631.0, "RPBE": 502.0, "LDA": 661.0}], "agreement": {"margin": 5.0, "all methods": {"on_each_member's_sign": {"agree": 4, "disagree": 0}, "on_each_pair's_order": {"agree": 6, "disagree": 0}}, "PBEsol against r2SCAN": {"on_each_member's_sign": {"agree": 4, "disagree": 0}, "on_each_pair's_order": {"agree": 6, "disagree": 0}, "mean_difference": 53.2, "mean_absolute_difference_as_percent_of_the_mean_size": 6.2, "mean_absolute_difference_in_changes_between_members_as_percent_of_their_mean_size": 25.9}, "RPBE against r2SCAN": {"on_each_member's_sign": {"agree": 4, "disagree": 0}, "on_each_pair's_order": {"agree": 6, "disagree": 0}, "mean_difference": -199.0, "mean_absolute_difference_as_percent_of_the_mean_size": 19.9, "mean_absolute_difference_in_changes_between_members_as_percent_of_their_mean_size": 13.9}, "LDA against r2SCAN": {"on_each_member's_sign": {"agree": 4, "disagree": 0}, "on_each_pair's_order": {"agree": 6, "disagree": 0}, "mean_difference": 92.0, "mean_absolute_difference_as_percent_of_the_mean_size": 9.2, "mean_absolute_difference_in_changes_between_members_as_percent_of_their_mean_size": 28.4}}}, {"quantity": "the highest energy on the path that relaxes sideways, in mJ/m²", "methods_and_checks": ["r²SCAN relaxed a member in the DFT code, with plane waves and PAW, and any other functional is a single point on that structure, scaled to its own volume but for HSE06 and TASK. The energy of slip hasn't been checked against measurements."], "members": [{"member": "slip by [0 1 0] on (0 0 1)", "note": "The free path has a cusp or a jump between two of its points, so its true top may lie between them.", "r2SCAN": 796.0, "PBEsol": 829.0, "RPBE": 624.0, "LDA": 854.0}, {"member": "slip by [1 0 0] on (0 1 0)", "r2SCAN": 444.0, "PBEsol": 415.0, "RPBE": 332.0, "LDA": 439.0}], "agreement": {"margin": 5.0, "all methods": {"on_each_member's_sign": {"agree": 2, "disagree": 0}, "on_each_pair's_order": {"agree": 1, "disagree": 0}}, "PBEsol against r2SCAN": {"on_each_member's_sign": {"agree": 2, "disagree": 0}, "on_each_pair's_order": {"agree": 1, "disagree": 0}, "mean_difference": 2.0, "mean_absolute_difference_as_percent_of_the_mean_size": 5.0, "mean_absolute_difference_in_changes_between_members_as_percent_of_their_mean_size": 17.6}, "RPBE against r2SCAN": {"on_each_member's_sign": {"agree": 2, "disagree": 0}, "on_each_pair's_order": {"agree": 1, "disagree": 0}, "mean_difference": -142.0, "mean_absolute_difference_as_percent_of_the_mean_size": 22.9, "mean_absolute_difference_in_changes_between_members_as_percent_of_their_mean_size": 17.0}, "LDA against r2SCAN": {"on_each_member's_sign": {"agree": 2, "disagree": 0}, "on_each_pair's_order": {"agree": 1, "disagree": 0}, "mean_difference": 26.5, "mean_absolute_difference_as_percent_of_the_mean_size": 5.1, "mean_absolute_difference_in_changes_between_members_as_percent_of_their_mean_size": 17.9}}}]}